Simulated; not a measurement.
{"material": "I4/mmm SrGa₄(112) on P4₂/m PdS(001)", "family": "metals on semiconductors and insulators", "design": {"substrate": "PdS", "film": "SrGa4", "fit": 1}, "method": "One abrupt interface between two stoichiometric slabs in vacuum, at 0 K, with the film strained to the substrate. Indices are on the axes of each space group's standard setting. Each crystal was relaxed beforehand in r²SCAN+rVV10 in VASP. The learned potential PET-MAD ranked its faces and endings, and with D3 chose the arrangement, and but for magnetic metals and some other magnets set the film's thinning and inner displacements and each slab's far face, which DFT holds as they are. r²SCAN+rVV10 in our DFT code (PAW, 480 eV, dipole correction) relaxed up to 6 Å on each side of the interface, and the same atoms of each slab alone, for up to three pairs of endings. The values are those of the pair with the highest work of separation less the cost of its two cuts, which is the potential's less what the bare slabs gain in DFT. Band edges are those of the unstrained bulk crystals in HSE06, plus any spin–orbit shift from r²SCAN in VASP, lined up by the atoms' potentials in each slab's middle, and followed to the interface along any field there.", "check_against_measurements": {"summary": "The barriers were compared with published measurements on 249 pairs, whatever face was measured and with a pair's two barriers related by its measured gap, and were 0.45 eV off for electrons and 0.53 for holes (root mean square), with the largest misses on wide gaps. Their differences between two substrates under one metal beat predicting none, though for electrons only narrowly without the gaps of over 5 eV, but those between two metals on one substrate didn't: they were 0.44 eV off against 0.38, though 70% of those measured at 0.2 eV or more had the right sign. The works were compared with those of 62 pairs, mostly from liquid drops on ceramics or glass and then raised by 28% (the median by which the solid metals' calculated surface energies exceed their liquids' measured surface tensions), and were 0.76 J/m² too high on average, most of all on nitrides, SiC and diamond, and their differences were worse than predicting none (1.04 against 0.54 J/m²). The dipole is unchecked. Where two metals' barriers were calculated to differ by 0.65 eV or more, the measured difference was typically a third of that, so a ranking of metals is the calculation's, and may not hold in real contacts. The 25 electron barriers that were calculated at 0.6 eV or less, with 1.5 eV or more for holes, were 0.5 eV too low on average. About a fifth of the library was added after this comparison: most of its magnets, ordered alloys and semimetals, every crystal of over 24 atoms, and those with Pr, Nd or a noble gas. Eleven electron barriers with those metals, seven of them Cr's, were then 0.77 eV off, or 0.43 without Cr on BN, which was 2.2 eV too low. Three more were stopped unfinished.", "properties": {"electron barrier": {"bar": "missed, with an error in a change of substrate of 0.63 eV, against a bar of 0.40 and 1.31 for predicting no change", "least_change_taken_as_resolved": "0.65 eV"}, "hole barrier": {"bar": "missed, with an error in a change of substrate of 0.80 eV, against a bar of 0.40 and 1.71 for predicting no change", "least_change_taken_as_resolved": "0.8 eV"}}, "failed": {"a barrier's change between two metals on one substrate": "an error of 0.44 eV, against a bar of 0.40 and 0.38 for predicting no change", "work of separation": "an error in a change of 1.04 J/m², against a bar of 0.45 and 0.54 for predicting no change"}}, "known_limit": "Against measurements of liquid metals on crystals with a gap, this method's works of separation did worse than predicting no change. They are those of ideal, clean faces, and can be many times the measured ones, above all on diamond, SiC and nitrides.", "warnings": ["Nothing tests how far the two crystals would react in time, or whether this interface could be grown. Other faces, endings or oxygen contents can give very different values."], "caution": "Some of these results are doubtful; see the notes after them.", "substrate": {"formula": "PdS", "space_group": "P4_2/m", "lattice_lengths_A": [6.448, 6.448, 6.615], "face": "(001)", "cells_in_the_ending": 2, "outer_planes_before_relaxing": "Pd₃, Pd₂S₈ at 1.7 Å", "on_the_relaxed_bare_face": "each element's outermost atom lies at a depth of 0.0 Å for Pd and 0.3 Å for S", "hse06_gap_eV": 0.88, "r2scan_rvv10_gap_without_spin_orbit_coupling_eV": 0.17, "spin_orbit_coupling_included": true, "bare_ionisation_energy_eV": 6.24, "bare_electron_affinity_eV": 5.36}, "film": {"formula": "SrGa4", "space_group": "I4/mmm", "lattice_lengths_A": [4.405, 4.405, 10.643], "face": "(112)", "cells_in_the_ending": 1, "outer_planes_before_relaxing": "Ga, SrGa₂ at 0.6 Å, Ga at 1.3 Å, Ga at 2.7 Å", "on_the_relaxed_bare_face": "each element's outermost atom lies at a depth of 0.0 Å for Ga and 0.4 Å for Sr", "note": "The lattice lengths are the unstrained crystal's, and the bare levels the strained film's.", "bare_work_function_eV": 3.83}, "fit": "2 cells of SrGa₄(112) on 2 of PdS(001), with [3-1-1] along [110], in 83.1 Å² and 162 atoms; the film is strained by +4.6% and +3.5% in the plane and −2.2% along its normal", "values": {"electron_barrier_eV": -0.15, "hole_barrier_eV": 1.04, "work_of_separation_J_per_m2": 2.09, "shortest_distance_across_A": 2.33, "interface_dipole_eV": -1.38}, "standard_errors": {"electron_barrier_eV": 0.2, "hole_barrier_eV": 0.2, "interface_dipole_eV": 0.2}, "definitions": {"electron_barrier_eV": "The substrate's conduction edge less the Fermi level.", "hole_barrier_eV": "The Fermi level less the substrate's valence edge.", "work_of_separation_J_per_m2": "The energy to part the interface into two relaxed slabs, with the film still strained.", "shortest_distance_across_A": "The shortest distance between an atom of the substrate and one of the film.", "interface_dipole_eV": "How far joining raises the film's levels against the substrate's, from where a common vacuum level puts them.", "standard_errors": "Rough allowances for tied endings, a field in a slab, charge in r²SCAN's bands or a semimetal's gap on the k-mesh. They aren't statistical, and leave out the method's own error."}, "search": ["the learned potential PET-MAD, with D3's dispersion, relaxed 64 placings, and has a work of separation of 2.12 J/m² for this one", "PdS(001) is made neutral by a partly filled outer plane, and ends, before relaxing and in 2 cells of its face, in Pd₃, Pd₂S₈ at 1.7 Å", "SrGa₄ ends, before relaxing and in one cell of its face, in Ga, SrGa₂ at 0.6 Å, Ga at 1.3 Å, Ga at 2.7 Å"], "other_endings": [], "bonding": "shortest distance across 2.33 Å (Ga–S, the film's atom first); contacts within 1.17 times their covalent radii and 0.7 Å of both atoms' shortest: Ga–S 4.8 per nm² at 2.33–2.44 Å, Ga–Pd 13.2 per nm² at 2.40–2.76 Å, Sr–S 6.0 per nm² at 2.83–3.18 Å, Sr–Pd 3.6 per nm² at 2.88–3.36 Å", "structure": {"cell_A": [[6.448, 6.448, 0.0], [-6.448, 6.448, 0.0], [0.0, 0.0, 48.0]], "symbols": "Pd Pd Pd S S S S Pd Pd S S S S Pd Pd Pd Pd Pd Pd S S S S Pd Pd S S S S Pd Pd Pd Pd Pd Pd S S S S Pd Pd S S S S Pd Pd Pd Pd Pd Pd S S S S Pd Pd S S S S Pd Pd Pd Pd Pd Pd S S S S Pd Pd S S S S Pd Pd Pd Pd Pd Pd S S S S Pd Pd S S S S Pd Pd Pd Pd Pd Pd S S S S Pd Pd S S S S Pd Pd Pd Ga Sr Ga Ga Ga Ga Sr Ga Ga Ga Ga Sr Ga Ga Ga Ga Sr Ga Ga Ga Ga Sr Ga Ga Ga Ga Sr Ga Ga Ga Ga Sr Ga Ga Ga Ga Sr Ga Ga Ga Ga Sr Ga Ga Ga Ga Sr Ga Ga Ga", "substrate_atoms": 112, "positions_from_the_learned_potential_A": [[3.25, 3.26, 7.03], [-2.42, 5.81, 6.67], [-3.04, 3.17, 7.08], [2.31, 5.37, 7.26], [-1.88, 7.77, 7.54], [-4.46, 5.19, 7.38], [4.33, 7.51, 7.36], [-0.01, 0.05, 7.48], [0.21, 6.35, 7.42], [1.32, 1.99, 7.64], [-1.2, 10.93, 7.64], [1.33, 8.43, 7.65], [-0.84, 4.19, 7.09], [0.03, 9.65, 9.16], [3.51, 4.94, 9.23], [-3.45, 8.02, 9.28], [0.0, 3.24, 9.08], [-3.1, 4.89, 9.26], [3.01, 7.95, 9.26], [-1.2, 10.89, 10.72], [1.19, 2.03, 10.71], [-1.25, 4.44, 10.65], [1.23, 8.42, 10.73], [-6.44, 6.45, 10.89], [-0.01, 6.42, 10.86], [-1.98, 7.68, 11.04], [1.99, 5.21, 11.0], [4.48, 7.67, 11.04], [-4.46, 5.21, 11.05], [3.22, 6.45, 12.53], [1.66, 3.43, 12.53], [-1.66, 9.47, 12.53], [-3.22, 6.45, 12.53], [1.66, 9.87, 12.53], [-1.66, 3.02, 12.53], [1.98, 5.2, 14.04], [-1.98, 7.69, 14.04], [-4.46, 5.2, 14.04], [4.46, 7.69, 14.04], [0.0, 0.0, 14.18], [0.0, 6.45, 14.18], [1.25, 1.98, 14.32], [-1.25, 10.91, 14.32], [1.25, 8.43, 14.32], [-1.25, 4.46, 14.32], [-0.0, 9.67, 15.84], [3.43, 4.79, 15.84], [-3.43, 8.11, 15.84], [0.0, 3.22, 15.84], [-3.02, 4.79, 15.84], [3.02, 8.11, 15.84], [-1.25, 10.91, 17.35], [1.25, 1.98, 17.35], [-1.25, 4.46, 17.35], [1.25, 8.43, 17.35], [0.0, 0.0, 17.49], [0.0, 6.45, 17.49], [-1.98, 7.69, 17.63], [1.98, 5.2, 17.63], [4.46, 7.69, 17.63], [-4.46, 5.2, 17.63], [3.22, 6.45, 19.14], [1.66, 3.43, 19.14], [-1.66, 9.47, 19.14], [-3.22, 6.45, 19.14], [1.66, 9.87, 19.14], [-1.66, 3.02, 19.14], [1.98, 5.2, 20.66], [-1.98, 7.69, 20.66], [-4.46, 5.2, 20.66], [4.46, 7.69, 20.66], [0.0, 0.0, 20.8], [0.0, 6.45, 20.8], [1.25, 1.98, 20.94], [-1.25, 10.91, 20.94], [1.25, 8.43, 20.94], [-1.25, 4.46, 20.94], [-0.0, 9.67, 22.45], [3.43, 4.79, 22.45], [-3.43, 8.11, 22.45], [0.0, 3.22, 22.45], [-3.02, 4.79, 22.45], [3.02, 8.11, 22.45], [-1.24, 10.91, 23.96], [1.25, 1.99, 23.98], [-1.24, 4.47, 23.96], [1.26, 8.43, 23.98], [-6.44, 6.44, 24.12], [0.01, 6.44, 24.12], [-1.98, 7.7, 24.23], [1.97, 5.17, 24.24], [4.46, 7.69, 24.23], [-4.46, 5.18, 24.25], [3.24, 6.4, 25.72], [1.69, 3.39, 25.8], [-1.64, 9.47, 25.75], [-3.18, 6.42, 25.73], [1.72, 9.84, 25.79], [-1.66, 3.02, 25.73], [2.04, 5.16, 27.33], [-1.86, 7.66, 27.19], [-4.41, 5.17, 27.3], [4.54, 7.65, 27.15], [-6.37, 6.43, 27.33], [0.11, 6.47, 27.35], [1.36, 1.94, 27.65], [-1.17, 10.9, 27.6], [1.27, 8.48, 27.67], [-1.17, 4.48, 27.63], [-3.14, 7.84, 29.14], [-0.57, 2.48, 29.08], [3.12, 7.77, 29.07], [-3.16, 9.29, 41.33], [0.06, 10.69, 40.92], [-1.37, 7.46, 40.91], [-4.96, 7.47, 40.89], [-3.16, 5.47, 40.52], [0.04, 1.63, 38.76], [-3.17, 9.23, 38.14], [-4.76, 6.03, 38.31], [-1.59, 6.02, 38.3], [0.06, 3.95, 37.6], [-3.19, 6.44, 36.24], [0.05, 1.1, 35.58], [-1.62, 4.33, 35.6], [1.72, 10.76, 35.57], [-3.15, 8.65, 34.93], [0.09, 11.17, 33.64], [-3.17, 6.0, 32.65], [1.61, 2.73, 32.94], [-1.45, 9.13, 32.97], [0.05, 0.43, 32.44], [-3.06, 9.67, 30.95], [0.63, 4.89, 30.06], [-1.09, 7.91, 30.45], [1.26, 1.5, 30.48], [-2.81, 5.34, 29.1], [3.29, 9.29, 41.33], [0.06, 4.25, 40.92], [5.08, 7.46, 40.91], [1.49, 7.47, 40.89], [3.29, 5.47, 40.52], [0.04, 8.07, 38.76], [3.27, 9.23, 38.14], [1.68, 6.03, 38.31], [4.86, 6.02, 38.3], [0.06, 10.4, 37.6], [3.25, 6.44, 36.24], [0.05, 7.55, 35.58], [-1.62, 10.78, 35.6], [1.72, 4.31, 35.57], [3.3, 8.65, 34.93], [0.02, 4.69, 33.64], [3.29, 5.89, 32.96], [1.68, 9.22, 32.97], [-1.5, 2.63, 32.91], [0.0, 6.91, 32.52], [-2.59, 3.22, 30.67], [0.61, 10.71, 29.79], [5.05, 7.08, 30.46], [1.5, 7.9, 30.82], [3.67, 5.1, 29.12]], "relaxed_positions_A": [[3.25, 3.26, 7.03], [-2.42, 5.81, 6.67], [-3.04, 3.17, 7.08], [2.31, 5.37, 7.26], [-1.88, 7.77, 7.54], [-4.46, 5.19, 7.38], [4.33, 7.51, 7.36], [-0.01, 0.05, 7.48], [0.21, 6.35, 7.42], [1.32, 1.99, 7.64], [-1.2, 10.93, 7.64], [1.33, 8.43, 7.65], [-0.84, 4.19, 7.09], [0.03, 9.65, 9.16], [3.51, 4.94, 9.23], [-3.45, 8.02, 9.28], [0.0, 3.24, 9.08], [-3.1, 4.89, 9.26], [3.01, 7.95, 9.26], [-1.2, 10.89, 10.72], [1.19, 2.03, 10.71], [-1.25, 4.44, 10.65], [1.23, 8.42, 10.73], [-6.44, 6.45, 10.89], [-0.01, 6.42, 10.86], [-1.98, 7.68, 11.04], [1.99, 5.21, 11.0], [4.48, 7.67, 11.04], [-4.46, 5.21, 11.05], [3.22, 6.45, 12.53], [1.66, 3.43, 12.53], [-1.66, 9.47, 12.53], [-3.22, 6.45, 12.53], [1.66, 9.87, 12.53], [-1.66, 3.02, 12.53], [1.98, 5.2, 14.04], [-1.98, 7.69, 14.04], [-4.46, 5.2, 14.04], [4.46, 7.69, 14.04], [0.0, 0.0, 14.18], [0.0, 6.45, 14.18], [1.25, 1.98, 14.32], [-1.25, 10.91, 14.32], [1.25, 8.43, 14.32], [-1.25, 4.46, 14.32], [0.0, 9.67, 15.84], [3.43, 4.79, 15.84], [-3.43, 8.11, 15.84], [0.0, 3.22, 15.84], [-3.02, 4.79, 15.84], [3.02, 8.11, 15.84], [-1.25, 10.91, 17.35], [1.25, 1.98, 17.35], [-1.25, 4.46, 17.35], [1.25, 8.43, 17.35], [0.0, 0.0, 17.49], [0.0, 6.45, 17.49], [-1.98, 7.69, 17.63], [1.98, 5.2, 17.63], [4.46, 7.69, 17.63], [-4.46, 5.2, 17.63], [3.22, 6.45, 19.14], [1.66, 3.43, 19.14], [-1.66, 9.47, 19.14], [-3.22, 6.45, 19.14], [1.66, 9.87, 19.14], [-1.66, 3.02, 19.14], [1.98, 5.2, 20.66], [-1.98, 7.69, 20.66], [-4.46, 5.2, 20.66], [4.46, 7.69, 20.66], [0.0, 0.0, 20.8], [0.0, 6.45, 20.8], [1.25, 1.98, 20.94], [-1.25, 10.91, 20.94], [1.25, 8.43, 20.94], [-1.25, 4.46, 20.94], [0.0, 9.67, 22.45], [3.43, 4.79, 22.45], [-3.43, 8.11, 22.45], [0.0, 3.22, 22.45], [-3.02, 4.79, 22.45], [3.02, 8.11, 22.45], [-1.24, 10.92, 23.96], [1.25, 1.98, 23.98], [-1.25, 4.48, 23.95], [1.25, 8.43, 23.98], [-6.43, 6.44, 24.11], [0.01, 6.45, 24.11], [-1.97, 7.71, 24.23], [1.97, 5.16, 24.24], [4.47, 7.7, 24.21], [-4.45, 5.19, 24.26], [3.25, 6.42, 25.71], [1.68, 3.39, 25.81], [-1.64, 9.49, 25.76], [-3.17, 6.44, 25.75], [1.71, 9.83, 25.8], [-1.64, 3.03, 25.72], [2.03, 5.16, 27.32], [-1.84, 7.69, 27.19], [-4.41, 5.15, 27.31], [4.57, 7.66, 27.12], [-6.36, 6.43, 27.29], [0.11, 6.48, 27.32], [1.37, 1.92, 27.64], [-1.18, 10.92, 27.61], [1.27, 8.48, 27.68], [-1.17, 4.49, 27.63], [-3.13, 7.77, 29.15], [-0.58, 2.43, 29.03], [3.15, 7.74, 29.03], [-3.13, 9.25, 41.37], [0.09, 10.65, 40.95], [-1.33, 7.42, 40.95], [-4.93, 7.42, 40.93], [-3.12, 5.42, 40.55], [0.08, 1.58, 38.79], [-3.14, 9.18, 38.18], [-4.73, 5.98, 38.35], [-1.55, 5.97, 38.33], [0.1, 3.91, 37.64], [-3.16, 6.39, 36.28], [0.09, 1.06, 35.62], [-1.58, 4.28, 35.63], [1.76, 10.72, 35.61], [-3.12, 8.61, 34.96], [0.15, 11.14, 33.65], [-3.12, 6.01, 32.66], [1.63, 2.7, 32.94], [-1.43, 9.14, 32.99], [0.08, 0.43, 32.47], [-3.03, 9.67, 30.93], [0.57, 4.85, 30.07], [-1.07, 7.94, 30.46], [1.28, 1.49, 30.48], [-2.82, 5.28, 29.14], [3.32, 9.25, 41.37], [0.09, 4.2, 40.95], [5.12, 7.42, 40.95], [1.52, 7.42, 40.93], [3.32, 5.42, 40.55], [0.08, 8.03, 38.79], [3.31, 9.18, 38.18], [1.72, 5.98, 38.35], [4.9, 5.97, 38.33], [0.1, 10.36, 37.64], [3.29, 6.39, 36.28], [0.09, 7.51, 35.62], [-1.58, 10.73, 35.63], [1.76, 4.27, 35.61], [3.33, 8.61, 34.96], [0.07, 4.67, 33.68], [3.32, 5.89, 32.98], [1.73, 9.2, 32.98], [-1.48, 2.63, 32.96], [0.05, 6.9, 32.53], [-2.64, 3.17, 30.71], [0.58, 10.73, 29.82], [5.05, 7.12, 30.52], [1.52, 7.87, 30.79], [3.64, 5.15, 29.15]], "largest_force_eV_per_A": 0.018}, "notes_on_the_results": {"warnings": ["Alone, the slab of PdS has states deep in its gap, as a face that isn't fully reconstructed does. Its bare levels, the dipole and the work may therefore be far from a real surface's, and so may the line-up where the crystals hardly bond.", "The Fermi level has reached r²SCAN's own conduction band, whose carriers hold it back, so the barriers are less sure. The edges are read just behind the relaxed atoms.", "A negative barrier's size isn't reliable, since the edges were corrected after the charge had settled, and the k-mesh misses the band's extremum. It means that there is little or no barrier, and that the other is about the gap.", "The crystals have begun to react or mix, and the values include that. These atoms have lost at least half of their shortest bonds to their own crystal, and are bonded to the other: 1 Ga of SrGa₄ (from Ga to S).", "Alone, the slab of PdS has rearranged, moving an atom of Pd by 2.1 Å. Its bare levels are that slab's, and the work is measured against it."]}, "run_times": ["structure search with the learned potential PET-MAD and D3 (162 atoms): 510 s on 16 vCPUs (AMD EPYC).", "r²SCAN+rVV10 potentials and edges of a bulk crystal in our DFT code (16 atoms): 8 s on 16 vCPUs (Intel Xeon).", "HSE06 band edges of a bulk crystal in our DFT code (16 atoms): 10 s on 16 vCPUs (AMD EPYC).", "r²SCAN+rVV10 relaxation of a slab in our DFT code, 3 runs (50 to 162 atoms): 35 to 453 s each on 16 vCPUs (AMD EPYC, Intel Xeon).", "r²SCAN+rVV10 single point of a slab in our DFT code (162 atoms): 256 s on 60 vCPUs (Intel Xeon).", "r²SCAN+rVV10 single point of a slab in our DFT code, 2 runs (50 to 112 atoms): 44 to 140 s each on 16 vCPUs (AMD EPYC)."]}